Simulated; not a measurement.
{"formula": "CaNiIO6", "space_group": "P312", "property": "effective masses", "method": {"name": "r²SCAN without spin–orbit coupling or phonons, as the bare bands' conductivity masses, averaged over each edge's carriers at 300 K", "program": "The DFT code and BoltzTraP2 26.3.1"}, "notes": ["A carrier's mass is the harmonic mean over directions.", "The distance to the next band is the least at one k-point, among the states within 0.1 eV of the edge.", "The masses are averaged over magnetic domains.", "A density-of-states mass is that of one band with both spins which would hold as many carriers.", "The moments are held in their order, which a real crystal may have lost at 300 K. Another order, even of nearly the same energy, can halve or double a heavy mass.", "The calculated cell is nearly 2 copies of a smaller one. That folds the bands, so the next band can be the same one, brought from another wavevector.", "The remaining notes are on the crystal's structure and ground state.", "r²SCAN can choose the wrong magnetic order, or give one to a crystal that really has none."], "caution": "Some of these results are doubtful; see the notes after them.", "structure": {"cell": {"a": 5.035, "c": 5.065}, "sites": [["Ca", "1a", 0, 0, 0], ["Ni", "1d", "1/3", "2/3", 0.5], ["I", "1f", "2/3", "1/3", 0.5], ["O", "6l", 0.3748, 0.0091, 0.7095]], "relaxed_in": "r²SCAN", "starting_structure": "a guess, made by putting other elements into a structure that a learned potential had relaxed, and scaling its cell"}, "values": {"electron_mass_mₑ": 4.1, "electron_masses_by_direction_mₑ": {"in the ab plane": 3.0, "along c": 14}, "electron_density_of_states_mass_mₑ": 2.8, "effective_density_of_conduction_states_at_300_K_per_cm3": 1.2e+20, "distance_to_the_next_conduction_band_of_its_spin_eV": 0.08, "distance_to_the_conduction_bottom_of_the_other_spin_eV": 1.0, "hole_mass_mₑ": 4.5, "hole_masses_by_direction_mₑ": {"in the ab plane": 3.5, "along c": 10}, "hole_density_of_states_mass_mₑ": 3.7, "effective_density_of_valence_states_at_300_K_per_cm3": 1.8e+20, "distance_to_the_next_valence_band_of_its_spin_eV": 0.12, "distance_to_the_valence_top_of_the_other_spin_eV": 0.77}, "ground_state": {"method": "r²SCAN", "program": "dft", "energy_above_hull_meV_per_atom": 0, "magnetic_order": "ferromagnetic", "kind_of_order_is_decided_in_this_method": false}, "notes_on_the_results": {"notes": ["The gap of these bands, 0.50 eV, is well under HSE06's, 2.20, but HSE06 can overstate the gaps of such compounds, so either may be the nearer.", "The real crystal may be a metal, without these band edges.", "The remaining notes are on the crystal's structure and ground state.", "The magnetic order is undecided, since the lowest states are too close to rank with confidence.", "The gap depends on the order: in r²SCAN and on the same k-points, another state, with opposed spins and no net moment, has a gap that is 0.26 eV wider.", "A distortion to a lower symmetry strains the crystal by up to 1.5% and shifts atoms by up to 0.10 Å, which is averaged out in the structure that is given.", "Without a U, the gap in r²SCAN of a compound with moments on an open d shell can be several times too narrow."], "on_the_method": {"known_error": "We have no test on magnets or on bands as narrow as its electrons' and holes', whose masses depend strongly on the functional, and whose real carriers often hop as small polarons."}}, "run_times": {"this_property": ["r²SCAN single point with band energies, 5 runs (18 atoms, 180 k-points, spin-polarised): from 39 s (bands at 25 k-points) to 3.0 min (bands at 320 k-points) on 16 vCPUs, summing to 8.4 min.", "BoltzTraP2, band interpolation and Boltzmann transport (18 atoms, 4 bands, 367 irreducible k-points): 5 s on 4 vCPUs (AMD EPYC).", "Together these used 2.2 vCPU-hours."]}}